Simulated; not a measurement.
{"property": "ideal strength in uniaxial strain", "host": "AlAs", "host_structure": "zinc-blende", "load": "uniaxial strain normal to (1 1 1)", "series": ["Ideal strengths of zinc-blende AlAs", "The ideal strength of zinc-blende crystals in uniaxial strain normal to (1 1 1)"], "definition": "The crystal is stretched along z, the normal to (1 1 1), with that plane's lattice held, as in a film on a rigid substrate. Its atoms relax, and its planes may slide. The x axis is along [1 -1 0]. The ideal strength is the first peak of the true stress against the engineering strain, along a path that keeps the cell's periodicity and the symmetry that the load leaves. It is an upper bound for a crystal with no defects, and real ones usually fail far below it.", "method": "r²SCAN, PBEsol and RPBE each relaxed the crystal and followed its own path, in VASP 6.6.1 (a patched build), in a cell of 2 atoms with 5,832 k-points and Gaussian smearing of 0.1 eV. All values are from plane waves to 600 eV and the PAW datasets Al and As_d. Stresses were corrected for the basis's Pulay stress. An optimiser of ours relaxed whatever the load's symmetry leaves free, until what was left should change the stress by about 1% or 0.02 GPa, though a point, even the peak, can be some 6% high where the crystal is about to give way. The highest point was then nudged, within that symmetry, and relaxed again more tightly. A fall of under 2% or 0.03 GPa isn't counted as a peak. The peak is the highest calculated point, so its strain can be off by half a step, and its stress can be about 2% low. HSE06 is a single point at r²SCAN's peak, on 125 k-points. Its stress is the slope of its energy along that path, with r²SCAN's change to the finer mesh added, so it only estimates its own peak. The runs had no spin. r²SCAN's path was tested near its highest stress, and further back if it was unstable there. The test took the phonons by finite displacements (Phonopy), at the 16 wavevectors of a supercell of 32 atoms with 54 k-points, and long waves in every direction from the elastic constants under that stress. It misses instabilities at other wavevectors, and any that has healed by that strain. Wavevectors are in the conventional cell's reciprocal vectors. Gaps are those on the k-mesh. There is no spin–orbit coupling, zero-point motion or temperature.", "known_errors": "Values of this sort haven't been checked against measurements. In a sample of cases, a finer k-mesh with less smearing moved most peaks by under 1%, but several metals' by up to 7%. Where a curve pauses, the mesh can also decide whether that pause counts as the first peak, and so change the value severalfold. Single points in a second code, our DFT code, on the same structures gave most peak stresses within 2%, and all over 1 GPa within 6%. Where PBEsol's peak was estimated in the same way as HSE06's, as a test, it missed that functional's own by 1% at the median, but by over 10% in a few cases.", "peak_stress_GPa": {"r2SCAN": 14.7, "PBEsol": 14.0, "RPBE": 11.8, "HSE06": 14.7}, "agreement": "The methods span 2.9 GPa, or 21% of their mean size.", "strain_at_the_peak_percent": {"r2SCAN": 16.5, "PBEsol": 18.0, "RPBE": 15.0}, "how_the_path_ends": {"r2SCAN, PBEsol and RPBE": "The stress passes through a smooth peak."}, "earlier_instability": "In r²SCAN no tested phonon or long wave is clearly unstable at a strain of 15.0%, where the stress is 99% of its highest.", "peak_stress_over_modulus_under_this_load_r2SCAN": 0.095, "unstrained_crystal": {"space_group": "F-43m (216)", "conventional_cell_to_which_the_indices_refer": {"r2SCAN": {"a_ang": 5.675}, "PBEsol": {"a_ang": 5.675}, "RPBE": {"a_ang": 5.769}}, "modulus_under_this_load_from_the_elastic_constants_r2SCAN_GPa": 154, "the_same_from_a_parabola_through_the_path's_first_three_points_r2SCAN_GPa": 154, "structure_r2SCAN": {"cell_ang": [[-2.006, -1.158, 3.277], [2.006, -1.158, 3.277], [0.0, 2.317, 3.277]], "atoms_ang": ["Al 0.000 0.000 0.000", "As 0.000 0.000 2.457"]}}, "path_r2SCAN": {"columns": ["strain_percent", "stress_GPa", "energy_meV_per_atom", "volume_change_percent", "the_Al–As_bond_that_stretches_most_ang", "gap_eV"], "rows": ["0.0 | 0.0 | 0.0 | 0.0 | 2.457 | 1.81", "1.2 | 1.81 | 1.6 | 1.2 | 2.476 | 1.79", "3.0 | 4.36 | 9.6 | 3.0 | 2.507 | 1.74", "6.0 | 8.14 | 36.6 | 6.0 | 2.565 | 1.66", "9.0 | 11.2 | 78.3 | 9.0 | 2.632 | 1.41", "12.0 | 13.4 | 131.2 | 12.0 | 2.713 | 1.04", "15.0 | 14.6 | 191.3 | 15.0 | 2.809 | 0.76", "16.5 | 14.7 | 222.6 | 16.5 | 2.867 | 0.67", "18.0 | 14.6 | 253.9 | 18.0 | 2.925 | 0.62", "21.0 | 13.3 | 313.6 | 21.0 | 3.065 | 0.69"]}, "tests_of_stability_r2SCAN": {"columns": ["strain_percent", "lowest_phonon", "stiffness_of_the_softest_long_wave_GPa"], "rows": ["15.0 | 2.61 THz at q = (0, 0.5, -0.5) | 19.2"]}, "path_PBEsol_strain_percent_and_stress_GPa": "0.0 0.01; 1.2 1.65; 3.0 4.03; 6.0 7.52; 9.0 10.4; 12.0 12.5; 15.0 13.8; 18.0 14.0; 19.5 13.7; 21.0 13.2", "path_RPBE_strain_percent_and_stress_GPa": "0.0 0.0; 1.2 1.54; 3.0 3.69; 6.0 6.83; 9.0 9.33; 12.0 11.0; 15.0 11.8; 18.0 11.6; 21.0 10.3", "at_the_highest_stress_r2SCAN": {"space_group": "R3m (160)", "stresses_xx_yy_zz_yz_xz_xy_GPa_tension_positive": [2.61, 2.61, 14.7, 0.0, 0.0, 0.0], "bonds_in_the_cell_with_their_lengths_unstrained_and_here_ang": ["1 Al–As: 2.46 to 2.87", "3 Al–As: 2.46 to 2.50"], "structure": {"cell_ang": [[-2.006, -1.158, 3.817], [2.006, -1.158, 3.817], [0.0, 2.317, 3.817]], "atoms_ang": ["Al 0.000 0.000 -0.002", "As 0.000 0.000 2.865"]}}, "gaps_there_on_HSE06's_mesh_eV": {"HSE06": 0.92, "r2SCAN": 0.67}, "run_times": ["r²SCAN relaxation of the crystal, in VASP (2 atoms): 198 s on 16 vCPUs (AMD EPYC).", "r²SCAN relaxations along the path, in VASP (2 atoms): 1,188 s on 16 vCPUs (AMD EPYC).", "HSE06 single point at the peak, in VASP (2 atoms): 102 s on 32 vCPUs (AMD EPYC).", "r²SCAN single point at the peak, in VASP (2 atoms): 16 s on 16 vCPUs (Intel Xeon).", "r²SCAN phonons and stiffness of the unstrained crystal, in VASP (32 atoms): 2,181 s on 32 vCPUs (AMD EPYC).", "r²SCAN phonons and stiffness of the strained crystal, in VASP (32 atoms): 3,777 s on 32 vCPUs (AMD EPYC).", "PBEsol relaxation of the crystal, in VASP (2 atoms): 16 s on 16 vCPUs (AMD EPYC).", "PBEsol relaxations along the path, in VASP (2 atoms): 343 s on 16 vCPUs (AMD EPYC).", "RPBE relaxation of the crystal, in VASP (2 atoms): 34 s on 16 vCPUs (AMD EPYC).", "RPBE relaxations along the path, in VASP (2 atoms): 333 s on 16 vCPUs (AMD EPYC)."]}